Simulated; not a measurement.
{"formula": "FrFe2Te3", "space_group": "Cmcm", "property": "altermagnetism and spin splitting", "method": {"name": "r²SCAN+rVV10", "program": "dft", "known_error": "Its classing of a given order agreed with a second analysis for all 137 antiferromagnets in our tests, so it is as sure as the calculated order and structure."}, "notes": ["The values leave out spin–orbit coupling.", "The remaining notes are on the crystal's structure and ground state.", "Nearly all the compounds of Fr from which the hull is built are copies of like elements' compounds, so a missing competing phase is likelier than usual.", "r²SCAN's large moments can open a gap in a chalcogenide or pnictide of Fe, Co or Ni that is really a metal, as FeSe is, though a real gap may also be over twice as wide.", "r²SCAN+rVV10 can choose the wrong magnetic order, or give one to a crystal that really has none."], "structure": {"cell": {"a": 10.445, "b": 12.636, "c": 6.082}, "sites": [["Fr", "4c", 0, 0.1534, 0.25], ["Fe", "8e", 0.37, 0, 0], ["Te", "4c", 0, 0.63, 0.25], ["Te", "8g", 0.2344, 0.8832, 0.25]], "relaxed_in": "r²SCAN+rVV10", "starting_structure": "a guess, made by putting other elements into another crystal's structure, with its cell estimated from like compounds, by learned potentials and a fit to DFT's volumes"}, "values": {"is_altermagnet": false, "largest_spin_moment_within_a_sphere_μB": 3.22, "best_other_order_less_best_altermagnet_meV_per_magnetic_atom": -3.0}, "ground_state": {"method": "r²SCAN+rVV10", "program": "dft", "energy_above_hull_meV_per_atom": 0, "magnetic_order": "antiferromagnetic"}, "notes_on_the_results": {"notes": ["In the calculated order, spins are parallel out to 2.72 Å, and opposed in all of the Fe–Fe pairs at 3.04 Å and in all at 4.08 Å. The real crystal's pattern can be another.", "It isn't an altermagnet, since a translation takes one spin's atoms to the other's, which makes the two spins' bands the same at every k-point. Of the orders that were searched, the best altermagnet lies 3 meV per Fe higher. The two oppose about the same shares of the near pairs of spins, so a list of orders by those shares may show them as one."]}}